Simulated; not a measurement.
{"what": "One Ar atom of 50 eV hits a rearranged form of bare β-Si₃N₄(0001), along the normal, as an ion from a plasma would", "aimed_at": "point 2 of an evenly scattered sequence", "series": "Other records change one of the energy, the projectile, the angle, the aim and the surface.", "method": "Born–Oppenheimer dynamics on r²SCAN forces from plane-wave PAW DFT in VASP, at a cutoff of 400 eV, with the PAW files Si_GW, N_GW_new, H_GW and Ar_GW, the Γ point, Gaussian smearing of 0.08 eV and no dipole correction. Our script moved the atoms by velocity Verlet, with a varying time step. The slab was relaxed in r²SCAN, to forces of 0.02 eV/Å, and starts at rest, with no thermal or zero-point motion. The Ar arrives as a neutral atom with 50 eV far from the surface, and stands for an ion that has been neutralised on its way in. The atoms at the slab's back are on weak springs, with friction and a mass of at least 16 daltons, so that they take up the shock as a deep solid would. Atoms over 4.9 Å to the side of the first contact have a weaker friction, which takes up what would have spread sideways, unless the projectile has touched them or they're off their sites. Spin-polarised states are tried as atoms come loose. They're also tried every 70 steps while a bond is broken. From 266 fs on, up to 32 more trials come every four steps while a recoil of B, C, N, O, S, Se, Mo or W that has been torn from its bonds has no moment, or has come back with a high spin (when a lower one is tried), and up to 20 of them every ten steps while a bond is broken and there's no spin. A torn recoil counts as loose. If a trial's state is lower, and the atom or group that gains the moment is loose, that gets the difference back as motion, having been pulled back by too high a state. Otherwise the difference is lost. Whatever comes clear of the slab is taken out of the cell, and its energy is corrected for the rest of its way by calculating it and the slab apart. The run ends 60 fs after the last atom had 1 eV or was on its way out, or at a limit of time or steps. It goes on for up to 510 fs after the hardest collision while a halogen, or a projectile heavier than He, is driven in and most of the energy is potential, since it may then rebound. This one first stopped at 266 fs, and was continued in case a displaced atom had been slow only at its turning point. If a bond has changed, an atom other than H is over 2 Å from its place, or the slab has gained or lost an atom, it's then relaxed with its back held, which is a sudden quench.", "surface": "The slab was cut from the bulk crystal, with five atomic planes. Its lowest layers are held at the bulk's places, and their cut bonds are capped with H. Its top was annealed with the learned potential PET-MAD-S 1.6, and r²SCAN+rVV10 then chose among several forms. This is the cleaved face, whose threefold Si and twofold N atoms have states in the gap. The crystal's own narrow channels run straight through the slab, to its held back. All that, and any count in its name, describes the surface as it was first made. A further search with nothing added, on learned potentials and then in DFT, found a rearranged form, which is the start here. Its energy against the first, in eV a cell, is -1.51 in r²SCAN+rVV10, -1.93 in RPBE and -1.71 in rev-vdW-DF2. Back bonds broken: 3 Si–N. New ones: 9 Si–N. Pairs of tetrahedra that share an edge, which may be unusually reactive: 9, against 0 at first. A real surface needn't have this form. The cell is Si₄₅N₆₀H₁₈, over 150 Å², and 7.5 Å thick. Here only 60 atoms count as its back, and the rest are free.", "known_errors": "This is one trajectory, and no yield or mean. The first collision changes smoothly with the aim and the energy, but what leaves and what damage stays can change wholly with a shift of a few tenths of an Å, as a real surface's vibrations would bring. The surface is undamaged, where one under a plasma is soon disordered. The electrons stay in their ground state, so an ion's neutralisation energy and any heating of the electrons are left out. Along the part of its path that lies no more than 1 Å outside the slab, Lindhard and Scharff's formula puts the projectile's loss to them at 2.5 eV (5% of its energy), which is only a rough guide for so slow an atom, and ignores the slab's gap, which should lessen it. The usual cells' sizes and frictions were tested with the learned potential NEP89 and a ZBL repulsion, on 780 impacts of Ar at 25 to 75 eV on 13 surfaces, against cells of about 800 to 1,500 atoms, which for the amorphous ones were wider but no deeper. The projectile's fate was the same in 97%, and the energy that it kept differed by a mean 0.4% of the impact's. Where either cell lost an atom off its top, both lost as many in about 70%. The counts of broken bonds differed by 28% of their mean. This sort of impact hasn't been checked against measurements.", "depths": "Depths count down from the host's top, which is the highest atom of its own elements in the slab at rest, outside any loose molecule, and are negative above that. Bonds are judged by distance.", "first_atoms_near_the_line_of_flight_in_r²SCAN": [{"atom": "N", "depth_Å": 0.46, "off_the_line_by_Å": 0.67, "bonded_to": "3 Si", "its_shortest_bond_Å": 1.75, "Bader_charge_e": -2.21}, {"atom": "Si", "depth_Å": 0.9, "off_the_line_by_Å": 1.64, "bonded_to": "4 N", "its_shortest_bond_Å": 1.75, "Bader_charge_e": 2.97}, {"atom": "Si", "depth_Å": 1.94, "off_the_line_by_Å": 1.28, "bonded_to": "4 N", "its_shortest_bond_Å": 1.72, "Bader_charge_e": 3.04}, {"atom": "N", "depth_Å": 1.99, "off_the_line_by_Å": 1.83, "bonded_to": "3 Si", "its_shortest_bond_Å": 1.71, "Bader_charge_e": -2.26}], "outcome_in_r²SCAN": "The Ar is reflected, and keeps 5.46 eV (10.9% of its energy). Nothing else leaves within 525 fs. Once relaxed, atoms of the slab that have moved by over 1 Å: 3 N (the deepest began 2.2 Å beneath the host's top), of which 1 took a like atom's place. The furthest move is 2.03 Å. Bonds between its remaining atoms that are broken: 5 Si–N. New ones: 3 Si–N and 1 N–N (1.43 to 2.14 Å).", "the_trajectory_in_r²SCAN": {"fs": 525, "steps": 228, "the_projectile's_greatest_depth_Å": 2.19, "its_closest_approaches_Å": {"N": 1.45, "Si": 1.95}, "falls_to_a_lower_electronic_state": ["0.15 eV at 268 fs"], "what_came_clear": [{"what": "Ar", "through": "the top", "clear_after_fs": 207, "kinetic_energy_far_away_eV": 5.46, "degrees_from_the_normal": 6, "turned_by_degrees": 174, "cost_of_the_rest_of_its_way_when_taken_out_eV": 0.02}], "greatest_kinetic_energy_of_one_of_the_slab's_atoms_eV": {"Si": {"in_the_trajectory": 4.02, "from_a_head-on_collision_of_two_free_atoms": 48.48}, "N": {"in_the_trajectory": 6.0, "from_a_head-on_collision_of_two_free_atoms": 38.44}}, "where_the_energy_is_at_the_end_eV": {"the_motion_of_all_that_left": 5.46, "the_motion_of_all_that_stayed": 3.51, "potential_energy": 7.71, "taken_up_by_friction": 33.38, "lost_in_changes_of_electronic_state": 0.15, "lost_by_the_total's_error": -0.21}, "some_steps": {"columns": ["fs", "the projectile's depth, Å", "its kinetic energy, eV", "its nearest atom, Å", "the slab's kinetic energy, eV", "the potential energy, eV"], "rows": [[0.8, -2.82, 50.0, "N 3.35", 0.0, 0.0], [5.0, -2.17, 49.76, "N 2.72", 0.0, 0.23], [9.2, -1.52, 47.8, "N 2.11", 0.05, 2.13], [13.6, -0.88, 38.72, "N 1.62", 1.46, 9.83], [18.7, -0.24, 27.93, "N 1.45", 5.4, 16.66], [24.7, 0.37, 21.07, "N 1.65", 10.43, 18.5], [31.3, 0.92, 18.86, "N 2.05", 12.89, 18.22], [58.4, 2.18, 2.64, "N 1.99", 14.95, 31.16], [127.4, 0.75, 4.17, "Si 2.62", 13.49, 22.27], [168.5, -1.05, 5.11, "Si 2.59", 10.11, 20.41], [207.4, -3.02, 5.48, "N 3.95", 9.03, 17.79], [248.0, null, null, null, 8.08, 15.76], [494.5, null, null, null, 4.1, 8.11]]}}, "the_hardest_collision": {"about": "The step with the greatest force on the projectile, before anything had left. Its potential energy counts from the slab at rest and the projectile far away, and is a single point in each method on r²SCAN's structures.", "fs": 13.6, "depth_Å": -0.88, "nearest_atom": "N", "distance_Å": 1.62, "r²SCAN_force_eV_per_Å": 24.6, "the_projectile's_kinetic_energy_eV": 38.72, "potential_energy_eV": {"r²SCAN": 9.83, "r²SCAN+rVV10": 9.68, "PBEsol": 9.05, "RPBE": 9.89}, "the_methods'_spread": "0.84 eV, which is 2% of the impact's energy"}, "afterwards": {"about": "The slab was relaxed in r²SCAN to forces of 0.03 eV/Å, which can leave a few tenths of an eV of strain. The lasting energy is that of this slab, and of each atom or group that was taken out, relaxed and at rest, over the untouched slab's and the free projectile's. The other methods' are single points on r²SCAN's structures.", "lasting_energy_eV (negative is downhill)": {"r²SCAN": 4.6, "r²SCAN+rVV10": 4.61, "PBEsol": 4.41, "RPBE": 4.27}, "methods_on_its_sign": "they agree", "starting_places_with_no_like_atom_within_1_Å": "2 N", "the_furthest_moves_of_over_1_Å": ["N from -0.61 -0.27 -0.46 to -1.75 -1.08 -1.93", "N from -2.34 -0.67 -2.19 to -3.56 0.67 -2.36", "N from -1.01 -2.71 -0.78 to -1.71 -3.34 -0.38"]}, "starting_structure": {"about": "36 atoms at and beneath the first contact, relaxed in r²SCAN. All places are in Cartesian Å, with x and y from the aim, and z from the host's top. The line of flight crosses x = y = 0 at z = 1.99.", "cell": [[-6.579, 11.395, 0.0], [-13.158, 0.0, 0.0], [0.0, 0.0, 21.5]], "r²SCAN_gap_on_these_k-points_eV": 3.24, "atoms": ["N 2.89 2.30 0.00", "N -3.69 -1.49 0.00", "N -0.61 -0.27 -0.46", "N -4.77 1.12 -0.53", "N 1.81 -2.68 -0.53", "Si -2.12 -1.38 -0.61", "Si 4.46 2.42 -0.61", "Si 1.73 3.22 -0.66", "Si 1.73 -4.38 -0.66", "Si -4.85 -0.57 -0.66", "N -1.01 -2.71 -0.78", "N -1.01 4.89 -0.78", "Si 0.46 -1.57 -0.90", "N -2.11 2.03 -1.71", "N 4.47 -1.77 -1.71", "Si -1.20 3.55 -1.86", "Si -1.20 -4.05 -1.86", "N 0.47 2.95 -1.88", "N 0.47 -4.65 -1.88", "Si 2.75 -2.10 -1.93", "Si -3.83 1.70 -1.93", "Si -1.15 0.55 -1.94", "N 1.66 -0.76 -1.99", "N -2.34 -0.67 -2.19", "N -1.79 -3.33 -3.36", "Si 1.50 0.20 -3.39", "N -0.19 0.52 -3.40", "N 2.25 -3.00 -3.40", "N -4.33 0.80 -3.40", "N 2.29 1.73 -3.42", "Si -2.61 -1.77 -3.44", "Si 1.29 3.14 -3.44", "Si -1.10 0.45 -4.86", "N 2.03 -0.60 -4.86", "N -2.12 -0.95 -4.86", "N -2.14 1.82 -4.86"]}, "run_times": ["r²SCAN relaxation in VASP (123 atoms): 603 s on 32 vCPUs (Intel Xeon).", "single points of a free atom or molecule in VASP, in several spin states (r²SCAN) (1 atoms): 32 s on 16 vCPUs (AMD EPYC).", "a leg of a r²SCAN trajectory in VASP, 3 runs (124 atoms): 4,671 to 7,502 s each on 32 vCPUs (AMD EPYC).", "r²SCAN relaxation in VASP, after an impact, 2 runs (123 atoms): 1,236 to 2,707 s each on 32 vCPUs (AMD EPYC, Intel Xeon).", "single points in VASP (r²SCAN, r²SCAN+rVV10, PBEsol, RPBE), 3 runs (123 to 124 atoms): 266 to 284 s each on 32 vCPUs (AMD EPYC).", "single points of a free atom or molecule in VASP, in several spin states (r²SCAN, r²SCAN+rVV10, PBEsol, RPBE) (1 atoms): 54 s on 16 vCPUs (AMD EPYC).", "r²SCAN single point in VASP, with Bader's charges by critic2 (123 atoms): 191 s on 32 vCPUs (Intel Xeon)."]}